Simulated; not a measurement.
{"material": "Pmn2₁ Cu₂ZnSiS₄(010) on P4₂/ncm AuI(001)", "family": "junctions of semiconductors and insulators", "design": {"substrate": "AuI", "film": "Cu2ZnSiS4", "fit": 1}, "method": "One abrupt interface between two stoichiometric slabs in vacuum, at 0 K, with the film strained to the substrate. Indices are on the axes of each space group's standard setting. Each crystal was relaxed beforehand in r²SCAN+rVV10 in VASP. The learned potential PET-MAD ranked its faces and endings, and with D3 chose the arrangement, and but for magnetic metals and some other magnets set the film's thinning and inner displacements and each slab's far face, which DFT holds as they are. r²SCAN+rVV10 in our DFT code (PAW, 480 eV, dipole correction) relaxed up to 6 Å on each side of the interface, and the same atoms of each slab alone, for up to three pairs of endings. The values are those of the pair with the highest work of separation less the cost of its two cuts, which is the potential's less what the bare slabs gain in DFT. Band edges are those of the unstrained bulk crystals in HSE06, plus any spin–orbit shift from r²SCAN in VASP, lined up by the atoms' potentials in each slab's middle, and followed to the interface along any field there.", "check_against_measurements": {"summary": "The valence offsets were compared with published measurements on 103 pairs, whatever face was measured, and the conduction offsets on 40, many of them derived from measured gaps. They were 0.91 and 0.93 eV off (root mean square). Half of the valence offsets were within 0.38 eV, but 19 missed by over 1 eV, and the worst by 3.9 eV. Sorted afterwards, those with a face that is said to be made neutral by a partly filled plane, or with a warning of a field, did no better than predicting no change, and those with a gap of over 6 eV were about 1.2 eV off. The work and the dipole are unchecked. About a fifth of the library was added after this comparison: most of its magnets, ordered alloys and semimetals, every crystal of over 24 atoms, and those with Pr, Nd or a noble gas.", "properties": {"valence offset": {"bar": "missed, with a mean error in a change of 0.92 eV, against a bar of 0.35 and 1.76 for predicting no change", "least_change_taken_as_resolved": "0.95 eV"}, "conduction offset": {"bar": "missed, with a mean error in a change of 0.70 eV, against a bar of 0.35 and 1.42 for predicting no change", "least_change_taken_as_resolved": "0.95 eV"}}}, "warnings": ["Nothing tests how far the two crystals would react in time, or whether this interface could be grown. Other faces, endings or oxygen contents can give very different values."], "substrate": {"formula": "AuI", "space_group": "P4_2/ncm", "lattice_lengths_A": [4.278, 4.278, 13.999], "face": "(001)", "cells_in_the_ending": 1, "outer_planes_before_relaxing": "I, Au₂ at 2.1 Å", "on_the_relaxed_bare_face": "each element's outermost atom lies at a depth of 0.0 Å for I and 2.2 Å for Au", "hse06_gap_eV": 2.1, "r2scan_rvv10_gap_without_spin_orbit_coupling_eV": 1.67, "spin_orbit_coupling_included": true, "bare_ionisation_energy_eV": 5.14, "bare_electron_affinity_eV": 3.03}, "film": {"formula": "Cu2ZnSiS4", "space_group": "Pmn2_1", "lattice_lengths_A": [7.283, 6.384, 6.099], "face": "(010)", "cells_in_the_ending": 1, "outer_planes_before_relaxing": "Cu₂S₂, ZnSiS₂ at 1.1 Å", "on_the_relaxed_bare_face": "each element's outermost atom lies at a depth of 0.0 Å for S, 0.7 Å for Cu, 1.1 Å for Si and 1.3 Å for Zn", "note": "The lattice lengths are the unstrained crystal's, and the bare levels the strained film's.", "hse06_gap_eV": 2.7, "r2scan_rvv10_gap_without_spin_orbit_coupling_eV": 1.81, "spin_orbit_coupling_included": true, "bare_ionisation_energy_eV": 5.8, "bare_electron_affinity_eV": 3.1}, "fit": "3 cells of Cu₂ZnSiS₄(010) on 7 of AuI(001), with [10-1] along [120], in 128.1 Å² and 228 atoms; the film is strained by +1.0% and −4.8% in the plane and +1.8% along its normal", "values": {"valence_offset_eV": -0.56, "conduction_offset_eV": 0.04, "work_of_separation_J_per_m2": 0.22, "shortest_distance_across_A": 3.45, "interface_dipole_eV": 0.1, "alignment": "between types I and II, as the two conduction edges are nearly level"}, "standard_errors": {}, "definitions": {"valence_offset_eV": "The film's valence edge less the substrate's.", "conduction_offset_eV": "The film's conduction edge less the substrate's.", "work_of_separation_J_per_m2": "The energy to part the interface into two relaxed slabs, with the film still strained.", "shortest_distance_across_A": "The shortest distance between an atom of the substrate and one of the film.", "interface_dipole_eV": "How far joining raises the film's levels against the substrate's, from where a common vacuum level puts them."}, "search": ["the learned potential PET-MAD, with D3's dispersion, relaxed 32 placings, and has a work of separation of 0.24 J/m² for this one", "AuI ends, before relaxing and in one cell of its face, in I, Au₂ at 2.1 Å", "Cu₂ZnSiS₄ ends, before relaxing and in one cell of its face, in Cu₂S₂, ZnSiS₂ at 1.1 Å"], "other_endings": [], "bonding": "shortest distance across 3.45 Å (S–I, the film's atom first); contacts within 1.17 times their covalent radii and 0.7 Å of both atoms' shortest: none", "structure": {"cell_A": [[4.278, 8.555, 0.0], [-12.833, 4.278, 0.0], [0.0, 0.0, 53.76]], "symbols": "I Au Au I I Au Au I I Au Au I I Au Au I I Au Au I I Au Au I I Au Au I I Au Au I I Au Au I I Au Au I I Au Au I I Au Au I I Au Au I I Au Au I I Au Au I I Au Au I I Au Au I I Au Au I I Au Au I I Au Au I I Au Au I S S Cu Cu S Si Zn S S Zn Si S Cu Cu S S S S Cu Cu S Si Zn S S Zn Si S Cu Cu S S S S Cu Cu S Si Zn S S Zn Si S Cu Cu S S S S Cu Cu S Si Zn S S Zn Si S Cu Cu S S S S Cu Cu S Si Zn S S Zn Si S Cu Cu S S S S Cu Cu S Si Zn S S Zn Si S Cu Cu S S S S Cu Cu S Si Zn S S Zn Si S Cu Cu S S S S Cu Cu S Si Zn S S Zn Si S Cu Cu S S S S Cu Cu S Si Zn S S Zn Si S Cu Cu S S", "substrate_atoms": 84, "positions_from_the_learned_potential_A": [[-8.56, 6.42, 7.43], [-7.49, 5.35, 9.59], [-5.34, 7.49, 9.59], [-6.42, 4.28, 11.75], [-8.56, 6.42, 14.46], [-5.35, 5.35, 16.6], [-7.49, 7.49, 16.6], [-6.42, 4.28, 18.75], [-8.6, 6.48, 21.36], [-7.53, 5.36, 23.48], [-5.36, 7.43, 23.57], [-6.52, 4.32, 25.66], [-8.56, 10.7, 7.43], [-7.49, 9.63, 9.59], [-9.62, 3.21, 9.59], [-6.42, 8.56, 11.75], [-8.56, 10.69, 14.46], [-5.35, 9.62, 16.6], [-7.49, 11.76, 16.6], [-6.42, 8.56, 18.75], [-8.62, 10.81, 21.46], [-7.52, 9.68, 23.56], [-5.34, 11.74, 23.48], [-6.46, 8.55, 25.68], [-4.28, 6.42, 7.43], [-3.21, 5.35, 9.59], [-1.07, 7.49, 9.59], [-2.14, 4.28, 11.75], [-4.28, 6.42, 14.46], [-1.07, 5.35, 16.6], [-3.21, 7.49, 16.6], [-2.14, 4.28, 18.75], [-4.23, 6.3, 21.48], [-3.22, 5.28, 23.71], [-1.1, 7.46, 23.76], [-2.21, 4.24, 25.94], [-4.28, 10.7, 7.43], [-3.21, 9.63, 9.59], [-5.34, 3.21, 9.59], [-2.14, 8.56, 11.75], [-4.28, 10.69, 14.46], [-1.07, 9.62, 16.6], [-7.49, 3.21, 16.6], [-2.14, 8.56, 18.75], [-4.24, 10.62, 21.38], [-3.24, 9.56, 23.59], [-5.36, 3.13, 23.62], [-2.27, 8.58, 25.85], [0.0, 2.14, 7.43], [-11.77, 5.35, 9.59], [-9.62, 7.49, 9.59], [-10.69, 4.28, 11.75], [0.0, 2.14, 14.46], [-9.62, 5.35, 16.6], [1.07, 3.21, 16.6], [-10.69, 4.28, 18.75], [-0.07, 2.25, 21.51], [-11.77, 5.4, 23.6], [-9.63, 7.53, 23.56], [-10.64, 4.23, 25.66], [0.0, 6.42, 7.43], [1.07, 5.35, 9.59], [3.21, 7.49, 9.59], [2.14, 4.28, 11.75], [-0.0, 6.42, 14.46], [-9.62, 9.62, 16.6], [1.07, 7.49, 16.6], [2.14, 4.28, 18.75], [-0.02, 6.42, 21.58], [1.07, 5.35, 23.74], [3.2, 7.54, 23.7], [-10.62, 8.47, 25.82], [-4.28, 2.14, 7.43], [-3.21, 1.07, 9.59], [-1.07, 3.21, 9.59], [2.14, 8.56, 11.75], [-4.28, 2.14, 14.46], [-1.07, 1.07, 16.6], [-3.21, 3.21, 16.6], [2.14, 8.56, 18.75], [-4.23, 2.03, 21.53], [1.08, 9.58, 23.76], [-1.1, 3.22, 23.75], [2.16, 8.52, 25.94], [-3.93, 11.04, 46.29], [-8.91, 6.26, 46.33], [-5.93, 10.57, 45.54], [-10.8, 5.52, 45.54], [-6.63, 8.52, 45.18], [-3.01, 9.48, 45.18], [-8.13, 4.46, 45.04], [-7.27, 12.15, 44.79], [-3.63, 9.31, 43.12], [-5.87, 8.73, 42.99], [-10.83, 3.76, 42.79], [-8.77, 4.27, 42.81], [-8.99, 9.73, 41.87], [-1.2, 0.57, 41.87], [-6.86, 10.46, 41.76], [-11.84, 5.32, 41.75], [-3.97, 11.0, 39.69], [-8.98, 6.2, 39.68], [-6.18, 10.55, 39.61], [-11.12, 5.48, 39.61], [-6.63, 8.55, 38.64], [-2.98, 9.45, 38.6], [-8.01, 4.44, 38.49], [-7.21, 12.16, 38.38], [-3.64, 9.3, 36.58], [-5.87, 8.72, 36.48], [-10.81, 3.75, 36.37], [-8.76, 4.27, 36.33], [-8.98, 9.75, 35.36], [-1.18, 0.56, 35.36], [-6.85, 10.48, 35.29], [-11.81, 5.3, 35.28], [-3.99, 11.02, 33.2], [-8.99, 6.19, 33.2], [-6.18, 10.54, 33.11], [-11.12, 5.46, 33.11], [-6.62, 8.55, 32.14], [-2.98, 9.46, 32.16], [-8.0, 4.45, 31.96], [-7.17, 12.16, 31.87], [-3.69, 9.3, 30.15], [-5.97, 8.73, 29.91], [-10.85, 3.78, 29.81], [-8.76, 4.25, 29.78], [-8.67, 9.78, 29.36], [-0.98, 0.55, 29.3], [-6.76, 10.54, 28.65], [-11.78, 5.36, 28.72], [-9.64, 9.62, 46.29], [2.5, 9.11, 46.33], [1.2, 4.87, 45.54], [0.61, 8.37, 45.54], [0.5, 2.82, 45.18], [-8.72, 8.05, 45.18], [3.28, 7.31, 45.04], [-0.14, 6.45, 44.79], [-9.34, 7.88, 43.12], [1.26, 3.03, 42.99], [0.58, 6.61, 42.79], [2.64, 7.12, 42.81], [-1.86, 4.03, 41.87], [-2.63, 7.7, 41.87], [0.27, 4.76, 41.76], [-0.43, 8.17, 41.75], [-9.68, 9.57, 39.69], [2.42, 9.05, 39.68], [0.95, 4.84, 39.61], [0.29, 8.33, 39.61], [0.5, 2.85, 38.64], [-8.68, 8.03, 38.6], [3.4, 7.3, 38.49], [-0.08, 6.45, 38.38], [-9.34, 7.88, 36.58], [1.26, 3.02, 36.48], [0.59, 6.6, 36.37], [2.65, 7.12, 36.33], [-1.85, 4.05, 35.36], [-2.61, 7.69, 35.36], [0.28, 4.77, 35.29], [-0.4, 8.15, 35.28], [-9.68, 9.59, 33.2], [2.42, 9.05, 33.19], [0.96, 4.83, 33.12], [0.29, 8.32, 33.12], [0.51, 2.84, 32.17], [-8.67, 8.03, 32.16], [3.43, 7.31, 31.99], [-0.05, 6.45, 31.9], [-9.38, 7.86, 30.15], [1.17, 3.05, 29.96], [0.57, 6.62, 29.86], [2.66, 7.08, 29.82], [-1.59, 4.09, 29.29], [-2.38, 7.71, 29.35], [0.37, 4.84, 28.71], [-0.34, 8.18, 28.75], [-2.51, 3.91, 46.29], [-3.21, 7.68, 46.33], [-4.5, 3.44, 45.54], [-5.09, 6.94, 45.54], [-0.92, 9.95, 45.18], [-1.59, 2.35, 45.18], [-2.42, 5.89, 45.04], [-5.84, 5.02, 44.79], [-2.21, 2.18, 43.12], [-4.44, 1.6, 42.99], [-5.13, 5.18, 42.79], [-3.07, 5.7, 42.81], [-7.57, 2.6, 41.87], [-8.33, 6.28, 41.87], [-5.44, 3.33, 41.76], [-6.13, 6.75, 41.75], [-2.55, 3.87, 39.69], [-3.28, 7.62, 39.68], [-4.75, 3.42, 39.61], [-5.42, 6.9, 39.61], [-0.92, 9.98, 38.64], [-1.55, 2.33, 38.6], [-2.31, 5.87, 38.49], [-5.78, 5.03, 38.38], [-2.21, 2.17, 36.58], [-4.45, 1.59, 36.48], [-5.11, 5.18, 36.37], [-3.06, 5.7, 36.33], [-7.56, 2.62, 35.36], [-8.31, 6.27, 35.36], [-5.42, 3.35, 35.29], [-6.11, 6.72, 35.28], [-2.56, 3.89, 33.2], [-3.29, 7.61, 33.2], [-4.76, 3.43, 33.11], [-5.42, 6.89, 33.11], [-0.93, 9.97, 32.18], [-1.54, 2.33, 32.15], [-2.29, 5.88, 31.99], [-5.76, 5.03, 31.87], [-2.24, 2.16, 30.14], [-4.51, 1.59, 29.99], [-5.13, 5.18, 29.82], [-3.05, 5.68, 29.81], [-7.24, 2.67, 29.39], [-8.06, 6.28, 29.36], [-5.3, 3.37, 28.71], [-6.04, 6.74, 28.68]], "relaxed_positions_A": [[-8.56, 6.42, 7.43], [-7.49, 5.35, 9.59], [-5.34, 7.49, 9.59], [-6.42, 4.28, 11.75], [-8.56, 6.42, 14.46], [-5.35, 5.35, 16.6], [-7.49, 7.49, 16.6], [-6.42, 4.28, 18.75], [-8.61, 6.48, 21.36], [-7.54, 5.36, 23.47], [-5.35, 7.43, 23.55], [-6.51, 4.34, 25.64], [-8.56, 10.7, 7.43], [-7.49, 9.63, 9.59], [-9.62, 3.21, 9.59], [-6.42, 8.56, 11.75], [-8.56, 10.69, 14.46], [-5.35, 9.62, 16.6], [-7.49, 11.76, 16.6], [-6.42, 8.56, 18.75], [-8.63, 10.81, 21.47], [-7.52, 9.68, 23.55], [-5.33, 11.74, 23.47], [-6.44, 8.56, 25.65], [-4.28, 6.42, 7.43], [-3.21, 5.35, 9.59], [-1.07, 7.49, 9.59], [-2.14, 4.28, 11.75], [-4.28, 6.42, 14.46], [-1.07, 5.35, 16.6], [-3.21, 7.49, 16.6], [-2.14, 4.28, 18.75], [-4.23, 6.3, 21.48], [-3.22, 5.28, 23.69], [-1.11, 7.47, 23.74], [-2.19, 4.27, 25.91], [-4.28, 10.7, 7.43], [-3.21, 9.63, 9.59], [-5.34, 3.21, 9.59], [-2.14, 8.56, 11.75], [-4.28, 10.69, 14.46], [-1.07, 9.62, 16.6], [-7.49, 3.21, 16.6], [-2.14, 8.56, 18.75], [-4.24, 10.62, 21.38], [-3.24, 9.57, 23.58], [-5.37, 3.14, 23.62], [-2.25, 8.62, 25.82], [0.0, 2.14, 7.43], [-11.77, 5.35, 9.59], [-9.62, 7.49, 9.59], [-10.69, 4.28, 11.75], [0.0, 2.14, 14.46], [-9.62, 5.35, 16.6], [1.07, 3.21, 16.6], [-10.69, 4.28, 18.75], [-0.08, 2.25, 21.51], [-11.78, 5.41, 23.59], [-9.62, 7.53, 23.56], [-10.65, 4.23, 25.63], [0.0, 6.42, 7.43], [1.07, 5.35, 9.59], [3.21, 7.49, 9.59], [2.14, 4.28, 11.75], [0.0, 6.42, 14.46], [-9.62, 9.62, 16.6], [1.07, 7.49, 16.6], [2.14, 4.28, 18.75], [-0.02, 6.42, 21.6], [1.08, 5.35, 23.73], [3.2, 7.54, 23.69], [-10.61, 8.48, 25.8], [-4.28, 2.14, 7.43], [-3.21, 1.07, 9.59], [-1.07, 3.21, 9.59], [2.14, 8.56, 11.75], [-4.28, 2.14, 14.46], [-1.07, 1.07, 16.6], [-3.21, 3.21, 16.6], [2.14, 8.56, 18.75], [-4.22, 2.03, 21.54], [1.08, 9.59, 23.76], [-1.1, 3.23, 23.74], [2.16, 8.51, 25.92], [-3.93, 11.04, 46.31], [-8.91, 6.26, 46.35], [-5.93, 10.57, 45.56], [-10.79, 5.52, 45.56], [-6.63, 8.52, 45.2], [-3.01, 9.47, 45.2], [-8.13, 4.46, 45.06], [-7.27, 12.15, 44.81], [-3.63, 9.31, 43.14], [-5.87, 8.73, 43.01], [-10.83, 3.76, 42.81], [-8.77, 4.27, 42.83], [-8.99, 9.73, 41.89], [-1.2, 0.57, 41.89], [-6.86, 10.46, 41.78], [-11.84, 5.32, 41.77], [-3.97, 11.0, 39.71], [-8.98, 6.2, 39.7], [-6.17, 10.55, 39.63], [-11.12, 5.48, 39.63], [-6.62, 8.55, 38.66], [-2.98, 9.45, 38.62], [-8.01, 4.44, 38.51], [-7.21, 12.16, 38.4], [-3.64, 9.3, 36.6], [-5.87, 8.72, 36.5], [-10.81, 3.75, 36.39], [-8.76, 4.27, 36.35], [-8.98, 9.75, 35.38], [-1.18, 0.56, 35.38], [-6.84, 10.48, 35.31], [-11.81, 5.29, 35.3], [-3.99, 11.02, 33.21], [-8.98, 6.18, 33.21], [-6.18, 10.54, 33.12], [-11.11, 5.46, 33.12], [-6.62, 8.55, 32.15], [-2.98, 9.45, 32.17], [-7.99, 4.45, 31.98], [-7.17, 12.16, 31.87], [-3.68, 9.29, 30.15], [-5.95, 8.74, 29.93], [-10.86, 3.78, 29.81], [-8.76, 4.24, 29.79], [-8.7, 9.78, 29.33], [-0.98, 0.55, 29.3], [-6.77, 10.53, 28.67], [-11.78, 5.37, 28.73], [-9.64, 9.61, 46.31], [2.5, 9.11, 46.35], [1.2, 4.87, 45.56], [0.61, 8.37, 45.56], [0.5, 2.82, 45.2], [-8.72, 8.05, 45.2], [3.28, 7.31, 45.06], [-0.14, 6.44, 44.81], [-9.34, 7.88, 43.14], [1.26, 3.03, 43.01], [0.58, 6.61, 42.81], [2.64, 7.12, 42.83], [-1.86, 4.02, 41.89], [-2.62, 7.7, 41.89], [0.27, 4.76, 41.78], [-0.43, 8.17, 41.77], [-9.68, 9.57, 39.71], [2.42, 9.05, 39.7], [0.95, 4.84, 39.63], [0.29, 8.33, 39.63], [0.5, 2.84, 38.66], [-8.68, 8.03, 38.62], [3.4, 7.3, 38.51], [-0.08, 6.45, 38.4], [-9.34, 7.88, 36.6], [1.26, 3.02, 36.5], [0.59, 6.6, 36.39], [2.65, 7.12, 36.35], [-1.85, 4.05, 35.38], [-2.61, 7.69, 35.38], [0.28, 4.77, 35.31], [-0.4, 8.15, 35.3], [-9.68, 9.59, 33.22], [2.42, 9.03, 33.21], [0.96, 4.84, 33.13], [0.3, 8.33, 33.13], [0.51, 2.84, 32.17], [-8.67, 8.03, 32.17], [3.43, 7.3, 32.0], [-0.05, 6.45, 31.91], [-9.37, 7.86, 30.15], [1.19, 3.05, 29.97], [0.57, 6.62, 29.86], [2.66, 7.08, 29.82], [-1.6, 4.08, 29.32], [-2.38, 7.7, 29.34], [0.36, 4.83, 28.73], [-0.34, 8.19, 28.76], [-2.51, 3.91, 46.31], [-3.21, 7.68, 46.35], [-4.5, 3.44, 45.56], [-5.09, 6.94, 45.56], [-0.92, 9.95, 45.2], [-1.59, 2.35, 45.2], [-2.42, 5.89, 45.06], [-5.84, 5.02, 44.81], [-2.21, 2.18, 43.14], [-4.44, 1.6, 43.01], [-5.13, 5.18, 42.81], [-3.07, 5.69, 42.83], [-7.57, 2.6, 41.89], [-8.33, 6.27, 41.89], [-5.44, 3.33, 41.78], [-6.13, 6.75, 41.77], [-2.55, 3.87, 39.71], [-3.28, 7.62, 39.7], [-4.75, 3.42, 39.63], [-5.41, 6.9, 39.63], [-0.92, 9.97, 38.66], [-1.55, 2.32, 38.62], [-2.31, 5.87, 38.51], [-5.78, 5.03, 38.4], [-2.21, 2.17, 36.6], [-4.45, 1.59, 36.5], [-5.11, 5.18, 36.39], [-3.06, 5.7, 36.35], [-7.56, 2.62, 35.38], [-8.31, 6.26, 35.38], [-5.42, 3.35, 35.31], [-6.11, 6.72, 35.3], [-2.56, 3.88, 33.21], [-3.29, 7.61, 33.21], [-4.75, 3.42, 33.13], [-5.42, 6.9, 33.12], [-0.92, 9.97, 32.19], [-1.54, 2.33, 32.17], [-2.28, 5.87, 32.0], [-5.76, 5.03, 31.88], [-2.23, 2.15, 30.15], [-4.5, 1.59, 30.0], [-5.13, 5.18, 29.83], [-3.05, 5.67, 29.82], [-7.27, 2.66, 29.37], [-8.07, 6.26, 29.35], [-5.31, 3.36, 28.73], [-6.05, 6.75, 28.71]], "largest_force_eV_per_A": 0.022}, "run_times": ["structure search with the learned potential PET-MAD and D3 (228 atoms): 418 s on 16 vCPUs (AMD EPYC).", "r²SCAN+rVV10 potentials and edges of a bulk crystal in our DFT code, 2 runs (8 to 16 atoms): 5 to 27 s each on 16 vCPUs (AMD EPYC).", "HSE06 band edges of a bulk crystal in our DFT code, 2 runs (8 to 16 atoms): 15 to 18 s each on 16 vCPUs (AMD EPYC).", "r²SCAN+rVV10 relaxation of a slab in our DFT code, 3 runs (84 to 228 atoms): 135 to 868 s each on 16 vCPUs (AMD EPYC, Intel Xeon).", "r²SCAN+rVV10 single point of a slab in our DFT code, 3 runs (84 to 228 atoms): 91 to 966 s each on 16 vCPUs (AMD EPYC, Intel Xeon)."]}